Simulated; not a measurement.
{"subject": "Segregation of Ta to the (21-31) twin boundary of Ru (hcp)", "series": ["Guests at the (21-31) twin boundary of Ru (hcp), in which the guest changes", "Ta at the grain boundaries of Ru (hcp), in which the boundary changes", "Ta at the (21-31) twin boundary of hcp metals, in which the host changes"], "method": "Plane-wave PAW r²SCAN, at a cutoff of 450 eV, with no spin–orbit coupling, zero-point energy or entropy. The periodic cell has 168 sites and one guest for every 0.93 nm² of the boundary, 8.9 Å from its images. Its size is fixed, and its second boundary, whose atoms are held, is 12.4 Å away. The learned potential PET-MAD proposed forms at the boundary from 31 starts. r²SCAN relaxed 7 of those forms, mostly the likeliest to be lowest. The perfect crystal, in a cell of 96 sites, was searched likewise. The starts had the guest both on sites and in holes, and an atom that it replaces goes to the perfect crystal. A guest beside a vacancy wasn't tried, and a large one may lie lower there. Relaxations ran to 0.015 eV/Å, looser than the program's default, on 4 k-points with a Gaussian smearing of 0.25 eV. Each energy is a single point on 25 k-points, at a smearing of 0.15 eV, with a search for lower electronic states, extrapolated to no smearing. In those the program solves a few k-points and interpolates to the rest, which isn't its default, and the search's trials take a coarser mesh. The other cells' meshes are about as dense. The other methods are such single points on r²SCAN's lowest structures, scaled to their own volume of Ru: PBEsol (360 eV, lengths × 0.9954) and RPBE (360 eV, lengths × 1.0116). Neighbours are an element's atoms up to 1.25 times as far as its nearest. A segregation energy is a form's energy less that of the guest's lowest form in the perfect crystal, so a negative one means that the boundary binds it. Whether the guest would dissolve or precipitate isn't tested.", "known_errors": "In our tests on 14 cases in metals, twice the area moved the lowest segregation energy by 0.04 eV on average (6% of the mean size, and at most 0.20 eV), and the change in the work of separation by 0.05 eV on average (5% of the mean size, and at most 0.39 eV). Harder searches on other potentials found a form over 0.05 eV lower, in the bulk or at the boundary, in none of 40 random cases, and on the faces in 1 of 40.", "lab_check": "This sort missed its lab check, of segregation energies in metals. Differences between guests' enthalpies in one metal were off by 0.43 eV, or 139% of their measured size. The median of three of our higher-energy boundaries stood for a polycrystal. Ours is the lowest site's energy at 0 K, while a measurement is made hot, and averages over many sites.", "clean_boundary": {"method": "r²SCAN", "crystal": "hcp", "disorientation_deg": 31.92, "energy_J_m2": 1.965, "excess_volume_A": 0.3, "work_of_separation_J_m2": 5.08, "roomiest_hole_radius_A": 2.09, "roomiest_hole_radius_in_the_bulk_A": 1.89, "repeat_in_coincidence_cells": 1, "found_by": "A search of 1,665 trials on interatomic potentials, ranked by the learned PET-MAD, varied the grains' slide, the boundary's number of atoms and its repeat, at the crystal's composition. r²SCAN relaxed the lowest candidates, and this is the lowest of those that ended soundly, or the simplest that ties with it."}, "in_the_perfect_crystal": [{"form": "in place of Ru", "r²SCAN": {"site_without_the_guest": {"neighbours": "12 Ru at a mean 2.67 Å", "Voronoi_volume_A3": 13.5}, "guest_to_neighbours_A": {"Ru": [2.68, 2.68, 2.68, 2.68, 2.68, 2.68, 2.74, 2.74, 2.74, 2.74, 2.74, 2.74]}, "guest_Voronoi_volume_A3": 14.0, "largest_move_of_the_host_A": 0.03, "guest_Bader_charge_e": 1.4, "guest_Hirshfeld_moment_muB": 0.0}, "PBEsol": {"guest_Hirshfeld_moment_muB": 0.0}, "RPBE": {"guest_Hirshfeld_moment_muB": 0.0}}], "at_the_boundary": [{"form": "in place of Ru, 0.6 Å from the plane (the roomiest site)", "such_places_per_nm2": 3.21, "r²SCAN": {"site_without_the_guest": {"neighbours": "10 Ru at a mean 2.72 Å", "Voronoi_volume_A3": 15.6}, "guest_to_neighbours_A": {"Ru": [2.53, 2.56, 2.67, 2.73, 2.75, 2.78, 2.85, 2.87, 2.95, 3.03]}, "guest_Voronoi_volume_A3": 16.4, "largest_move_of_the_host_A": 0.09, "guest_Bader_charge_e": 1.42, "guest_Hirshfeld_moment_muB": 0.0, "segregation_energy_eV": -0.58}, "PBEsol": {"guest_Hirshfeld_moment_muB": 0.0}, "RPBE": {"guest_Hirshfeld_moment_muB": 0.0}}, {"form": "in place of Ru, 1.6 Å from the plane", "such_places_per_nm2": 3.21, "r²SCAN": {"site_without_the_guest": {"neighbours": "11 Ru at a mean 2.71 Å", "Voronoi_volume_A3": 15.1}, "guest_to_neighbours_A": {"Ru": [2.65, 2.66, 2.71, 2.71, 2.76, 2.76, 2.79, 2.81, 2.84, 3.03, 3.08]}, "guest_Voronoi_volume_A3": 16.2, "largest_move_of_the_host_A": 0.12, "guest_Bader_charge_e": 1.39, "guest_Hirshfeld_moment_muB": 0.0, "segregation_energy_eV": -0.49}}, {"form": "in place of Ru, 0.2 Å from the plane", "such_places_per_nm2": 3.21, "r²SCAN": {"site_without_the_guest": {"neighbours": "12 Ru at a mean 2.76 Å", "Voronoi_volume_A3": 14.9}, "guest_to_neighbours_A": {"Ru": [2.58, 2.61, 2.63, 2.78, 2.81, 2.82, 2.87, 2.88, 2.88, 2.88, 2.88, 2.89]}, "guest_Voronoi_volume_A3": 15.5, "largest_move_of_the_host_A": 0.08, "guest_Bader_charge_e": 1.36, "guest_Hirshfeld_moment_muB": 0.0, "segregation_energy_eV": -0.46}}, {"form": "in place of Ru, 2.2 Å from the plane", "such_places_per_nm2": 3.21, "r²SCAN": {"site_without_the_guest": {"neighbours": "12 Ru at a mean 2.71 Å", "Voronoi_volume_A3": 14.2}, "guest_to_neighbours_A": {"Ru": [2.64, 2.65, 2.65, 2.69, 2.7, 2.74, 2.75, 2.77, 2.77, 2.85, 2.85, 2.98]}, "guest_Voronoi_volume_A3": 14.8, "largest_move_of_the_host_A": 0.09, "guest_Bader_charge_e": 1.41, "guest_Hirshfeld_moment_muB": 0.0, "segregation_energy_eV": -0.41}}, {"form": "in place of Ru, 2.4 Å from the plane", "such_places_per_nm2": 3.21, "r²SCAN": {"site_without_the_guest": {"neighbours": "11 Ru at a mean 2.67 Å", "Voronoi_volume_A3": 14.3}, "guest_to_neighbours_A": {"Ru": [2.66, 2.67, 2.67, 2.67, 2.7, 2.71, 2.72, 2.76, 2.76, 2.84, 2.85]}, "guest_Voronoi_volume_A3": 15.2, "largest_move_of_the_host_A": 0.13, "guest_Bader_charge_e": 1.4, "guest_Hirshfeld_moment_muB": 0.0, "segregation_energy_eV": -0.33}}, {"form": "in place of Ru, 0.6 Å from the plane", "such_places_per_nm2": 3.21, "r²SCAN": {"site_without_the_guest": {"neighbours": "10 Ru at a mean 2.65 Å", "Voronoi_volume_A3": 14.7}, "guest_to_neighbours_A": {"Ru": [2.49, 2.63, 2.63, 2.64, 2.71, 2.76, 2.77, 2.8, 2.82, 2.91]}, "guest_Voronoi_volume_A3": 15.6, "largest_move_of_the_host_A": 0.14, "guest_Bader_charge_e": 1.4, "guest_Hirshfeld_moment_muB": 0.0, "segregation_energy_eV": -0.23}}, {"form": "in place of Ru, 3.1 Å from the plane (the tightest site)", "such_places_per_nm2": 3.21, "r²SCAN": {"site_without_the_guest": {"neighbours": "12 Ru at a mean 2.65 Å", "Voronoi_volume_A3": 13.2}, "guest_to_neighbours_A": {"Ru": [2.61, 2.62, 2.64, 2.66, 2.67, 2.69, 2.7, 2.71, 2.71, 2.74, 2.74, 2.75]}, "guest_Voronoi_volume_A3": 13.7, "largest_move_of_the_host_A": 0.06, "guest_Bader_charge_e": 1.37, "guest_Hirshfeld_moment_muB": 0.0, "segregation_energy_eV": 0.18}}], "lowest_form": {"segregation_energy_eV": {"r²SCAN": -0.58, "PBEsol": -0.64, "RPBE": -0.54}, "agreement": "The methods agree on the sign. In r²SCAN, PBEsol and RPBE the boundary binds the guest. They span 0.10 eV, or 16% of the largest."}, "cohesion": {"method": "The cell is parted at the weakest cut that was found for the clean boundary (others may be as weak) by 13 Å of vacuum, with a dipole correction, and relaxed. The change in the work of separation is the guest's energy on the faces less that in its lowest form at the boundary (Rice and Wang's measure), so a positive one strengthens it and a negative one embrittles it. This is ideal brittle parting, with no plasticity, and it matters only as far as the guest gathers there. r²SCAN relaxed 6 of the potential's forms on the faces.", "lab_check": "This sort passed its lab check, of the sign of a guest's effect on cohesion in metals. Most of those measurements are loose, and the size of the change is unchecked.", "doubts": ["Some of these results are doubtful; see the notes after them."], "with_the_guest_in_its_lowest_form_on_or_just_under_either_face": {"form": "in place of Ru, 0.7 Å beneath the outermost plane of a face, though open to the vacuum", "r²SCAN": {"site_without_the_guest": {"neighbours": "9 Ru at a mean 2.64 Å"}, "guest_to_neighbours_A": {"Ru": [2.6, 2.63, 2.68, 2.68, 2.68, 2.71, 2.73, 2.77, 2.78]}, "largest_move_of_the_host_A": 0.1, "guest_Bader_charge_e": 1.27, "guest_Hirshfeld_moment_muB": 0.11, "change_in_work_function_eV": 0.01, "segregation_energy_eV": -0.54}, "PBEsol": {"guest_Hirshfeld_moment_muB": 0.0}, "RPBE": {"guest_Hirshfeld_moment_muB": 0.0}, "change_in_work_of_separation_eV_per_guest": {"r²SCAN": 0.04, "PBEsol": -0.04, "RPBE": 0.02}, "at_this_coverage": {"r²SCAN": {"J_m2": 0.01, "percent_of_the_clean_work": 0.1}}, "agreement": "In r²SCAN, PBEsol and RPBE the value is within 0.05 eV of zero."}, "with_the_guest_left_where_that_cut_finds_it": {"form": "in place of Ru, in the outermost plane of a face", "r²SCAN": {"site_without_the_guest": {"neighbours": "6 Ru at a mean 2.60 Å"}, "guest_to_neighbours_A": {"Ru": [2.55, 2.56, 2.59, 2.6, 2.69, 2.72]}, "largest_move_of_the_host_A": 0.06, "guest_Bader_charge_e": 1.09, "guest_Hirshfeld_moment_muB": 0.02, "change_in_work_function_eV": -0.12, "segregation_energy_eV": -0.37}, "PBEsol": {"guest_Hirshfeld_moment_muB": 0.0}, "RPBE": {"guest_Hirshfeld_moment_muB": 0.0}, "change_in_work_of_separation_eV_per_guest": {"r²SCAN": 0.21, "PBEsol": 0.06, "RPBE": 0.23}, "at_this_coverage": {"r²SCAN": {"J_m2": 0.04, "percent_of_the_clean_work": 0.7}}, "agreement": "The methods agree on the sign. In r²SCAN, PBEsol and RPBE it raises the work of this parting, which isn't the easiest. They span 0.17 eV, or 74% of the largest."}, "notes_on_the_results": {"doubts": ["In r²SCAN, on the faces, the cell without the guest is magnetic, which may be an artefact."]}}, "structure": {"about": "The lowest form at the boundary, relaxed in r²SCAN, in Å, from the guest outwards. The boundary is normal to z.", "cell": [[8.669, 6.17, 0.0], [-6.474, 6.17, 0.0], [0.0, 0.0, 24.867]], "atoms": "Ta 0.00 0.00 0.00; Ru 1.12 0.98 -2.04; Ru -2.34 -0.65 -0.80; Ru -1.83 1.60 1.09; Ru 1.79 -0.52 1.99; Ru 1.06 -2.51 0.38; Ru 0.68 1.90 1.91; Ru -0.76 -0.25 2.74; Ru -1.46 -2.20 1.13; Ru 2.77 -0.62 -0.80; Ru -0.40 -1.17 -2.77; Ru -1.45 1.21 -2.62; Ru -1.13 -3.13 -1.13; Ru 1.45 -2.82 -1.91; Ru 3.22 1.55 1.04; Ru -0.41 3.71 0.37; Ru 0.02 3.31 -1.89; Ru -3.27 -0.52 1.96; Ru 0.32 -2.64 2.94; Ru 2.47 3.01 -1.12; Ru -2.59 3.01 -1.11; Ru 2.14 -0.90 -3.49; Ru 3.59 -2.17 1.14; Ru -3.97 1.00 -1.97; Ru 0.36 0.77 -4.53; Ru -2.93 -0.89 -3.46; Ru 3.63 1.21 -2.63; Ru 2.16 3.98 1.14; Ru 2.53 1.41 3.72; Ru -1.11 3.53 2.94; Ru -2.54 1.42 3.73; Ru -0.40 -4.61 1.05; Ru -4.05 -2.46 0.37; Ru 0.00 1.70 4.46; Ru 1.06 -0.70 4.60; Ru -2.19 -2.35 3.61; Ru -3.60 -2.86 -1.90; Ru -4.98 0.01 0.02; Ru 1.84 2.91 -3.71; Ru 4.30 -0.24 2.72; Ru -4.39 1.85 1.88; Ru 5.13 0.01 0.02; Ru 2.85 -2.36 3.62; Ru -1.79 -3.27 -3.71; Ru 0.70 -2.98 -4.40; Ru 1.43 3.82 3.63; Ru -0.72 3.20 -4.39; Ru 4.64 -1.18 -2.72; Ru -1.46 -0.40 5.32; Ru -2.96 -4.31 1.86; Ru -0.02 -4.95 -2.63; Ru -1.10 -1.32 -5.37; Ru -3.22 2.90 -3.70; Ru -2.15 1.07 -5.23; Ru 1.35 5.55 -0.78; Ru 2.90 1.08 -5.23; Ru -3.99 -0.69 4.59; Ru -1.11 -4.76 3.71; Ru -4.72 -2.65 2.94; Ru -0.39 -2.82 5.48; Ru -5.46 -1.18 -2.72; Ru 0.69 5.28 -3.45; Ru 1.43 -1.04 -6.11; Ru -5.81 -0.25 2.72; Ru 3.59 -0.40 5.32; Ru 6.15 0.99 -1.95; Ru -4.68 0.78 -4.52; Ru -1.81 3.35 5.48; Ru 1.79 1.24 6.34; Ru 3.96 -1.32 -5.36; Ru -4.34 -2.97 -4.39; Ru 1.09 2.72 -6.26; Ru 5.05 1.71 4.46; Ru -5.06 1.71 4.46; Ru 2.13 -2.51 6.19; Ru 5.42 0.78 -4.51; Ru 6.82 -0.52 1.97; Ru -0.37 0.61 -7.14; Ru -3.62 -1.04 -6.11; Ru 3.24 3.35 5.48; Ru 0.71 3.66 6.19; Ru -3.26 1.24 6.34; Ru 0.32 -0.87 7.22; Ru -2.92 -2.51 6.19; Ru -0.74 1.52 7.09; Ru -0.72 -5.10 -5.23; Ru 2.51 -3.45 -6.25; Ru -2.54 -3.45 -6.26; Ru -0.02 -3.14 -6.97; Ru 6.11 -0.69 4.60; Ru -1.44 3.03 -6.97; Ru 0.00 5.14 -6.11; Ru 2.16 0.90 -7.85; Ru -1.83 -4.93 6.34; Ru -2.20 -0.57 7.93; Ru -6.14 -1.32 -5.35; Ru -1.83 -1.50 -8.00; Ru 3.60 3.03 -6.97; Ru -6.51 -0.40 5.31; Ru -2.89 0.90 -7.85; Ru 4.31 1.52 7.09; Ru 2.85 -0.57 7.93; Ru 0.69 -4.65 7.09; Ru 4.68 0.61 -7.13; Ru -1.11 -2.99 8.05; Ru -4.73 -0.87 7.22; Ru 3.22 -1.49 -7.99; Ru 0.70 -1.21 -8.73; Ru -5.42 0.61 -7.13; Ru 2.51 3.18 8.05; Ru -2.53 3.18 8.05; Ru 5.37 -0.87 7.22; Ru 1.10 1.09 8.99; Ru 0.36 2.56 -8.83; Ru 1.39 -2.70 8.74; Ru -0.04 3.47 8.74; Ru 1.80 4.68 -7.99; Ru -1.47 -5.27 -7.85; Ru 1.79 -3.61 -8.83; Ru -1.08 0.46 -9.73; Ru 1.43 5.60 7.93; Ru -4.35 -1.20 -8.73; Ru -3.66 -2.69 8.74; Ru -0.38 -1.01 9.82; Ru -3.95 1.09 8.99; Ru -1.42 1.38 9.72; Ru -3.26 -3.61 -8.83; Ru -0.73 -3.32 -9.51; Ru -2.16 2.86 -9.51; Ru 2.89 2.86 -9.51; Ru 3.63 1.38 9.72; Ru 3.97 0.46 -9.72; Ru 5.75 -1.21 -8.73; Ru 1.44 0.72 -10.47; Ru 2.13 -0.78 10.48; Ru 0.01 -4.79 9.72; Ru -2.92 -0.78 10.48; Ru 4.67 -1.01 9.82; Ru 6.15 1.09 8.99; Ru -2.51 -1.66 -10.59; Ru 2.54 -1.66 -10.58; Ru -3.60 0.72 -10.48; Ru 1.77 3.06 10.54; Ru -1.85 -3.11 10.54; Ru -5.43 -1.01 9.82; Ru -3.28 3.06 10.54; Ru -0.02 -1.35 -11.39; Ru -6.12 0.46 -9.72; Ru -0.36 2.40 -11.29; Ru 1.12 4.51 -10.58; Ru 0.74 -2.82 11.31; Ru 0.45 0.82 11.66; Ru 0.70 5.39 10.48; Ru -0.68 3.35 11.31; Ru 1.06 -3.77 -11.29; Ru 6.49 0.72 -10.47; Ru -4.30 -2.82 11.31; Ru 4.68 2.40 -11.29; Ru 5.02 -1.35 -11.39; Ru -5.07 -1.35 -11.39; Ru 2.21 2.66 -12.07; Ru -1.91 0.20 -12.41; Ru -4.59 0.82 11.66; Ru -1.41 -3.51 -12.07; Ru -2.83 2.66 -12.07; Ru 3.14 0.20 -12.41; Ru 5.50 0.82 11.66; Ru -6.95 0.20 -12.41"}, "run_times": ["relaxations with the learned potential PET-MAD, which propose the guest's sites, 3 runs (96 to 168 atoms): 176 to 236 s each on 16 vCPUs (AMD EPYC).", "r²SCAN relaxation, 4 runs (96 to 97 atoms): 79 to 644 s each on 8 vCPUs (AMD EPYC).", "r²SCAN single point, with a search for lower electronic states, in the DFT code, 2 runs (96 atoms): 659 to 825 s each on 8 vCPUs (AMD EPYC).", "PBEsol stresses of the perfect crystal, for its lattice, in the DFT code (2 atoms): 13 s on 16 vCPUs (AMD EPYC).", "PBEsol single point, with a search for lower electronic states, in the DFT code, 2 runs (96 atoms): 295 to 528 s each on 8 vCPUs (AMD EPYC).", "RPBE stresses of the perfect crystal, for its lattice, in the DFT code (2 atoms): 13 s on 16 vCPUs (AMD EPYC).", "RPBE single point, with a search for lower electronic states, in the DFT code, 2 runs (96 atoms): 255 to 564 s each on 8 vCPUs (AMD EPYC).", "r²SCAN relaxation, 9 runs (168 atoms): 230 to 398 s each on 16 vCPUs (AMD EPYC, Intel Xeon).", "r²SCAN single point, with a search for lower electronic states, in the DFT code, 8 runs (168 atoms): 1,180 to 2,349 s each on 16 vCPUs (AMD EPYC, Intel Xeon).", "PBEsol single point, with a search for lower electronic states, in the DFT code, 2 runs (168 atoms): 668 to 880 s each on 16 vCPUs (AMD EPYC, Intel Xeon).", "RPBE single point, with a search for lower electronic states, in the DFT code, 2 runs (168 atoms): 738 to 891 s each on 16 vCPUs (AMD EPYC).", "r²SCAN relaxation, 2 runs (168 atoms): 35 to 38 s each on one H200.", "r²SCAN relaxation, in which at least one calculation stopped for want of memory, 9 runs: 424 to 2,557 s each on 16 vCPUs (AMD EPYC, AMD EPYC 9755, Intel Xeon).", "r²SCAN relaxation, 7 runs (168 to 169 atoms): 636 to 3,576 s each on 32 vCPUs (AMD EPYC 9755, Intel Xeon).", "r²SCAN single point, with a search for lower electronic states, in the DFT code, 2 runs (168 atoms): 192 to 239 s each on one H200.", "r²SCAN single point, with a search for lower electronic states, in the DFT code, 6 runs (168 atoms): 192 to 338 s each on one H100.", "r²SCAN relaxation, 3 runs (168 atoms): 38 to 47 s each on one H100.", "PBEsol single point, with a search for lower electronic states, in the DFT code, 2 runs (168 atoms): 52 to 53 s each on one H100.", "PBEsol single point, with a search for lower electronic states, in the DFT code (168 atoms): 38 s on one H200.", "RPBE single point, with a search for lower electronic states, in the DFT code, 2 runs (168 atoms): 53 to 62 s each on one H100.", "RPBE single point, with a search for lower electronic states, in the DFT code (168 atoms): 48 s on one H200."]}